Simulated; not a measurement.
{"material": "Fm-3m PbS(100) on F-43m AlP(110)", "family": "junctions of semiconductors and insulators", "design": {"substrate": "AlP", "film": "PbS", "fit": 1}, "method": "One abrupt interface between two stoichiometric slabs in vacuum, at 0 K, with the film strained to the substrate. Indices are on the axes of each space group's standard setting. Each crystal was relaxed beforehand in r²SCAN+rVV10 in VASP. The learned potential PET-MAD ranked its faces and endings, and with D3 chose the arrangement, and but for magnetic metals and some other magnets set the film's thinning and inner displacements and each slab's far face, which DFT holds as they are. r²SCAN+rVV10 in our DFT code (PAW, 480 eV, dipole correction) relaxed up to 6 Å on each side of the interface, and the same atoms of each slab alone, for up to three pairs of endings. The values are those of the pair with the highest work of separation less the cost of its two cuts, which is the potential's less what the bare slabs gain in DFT. Band edges are those of the unstrained bulk crystals in HSE06, plus any spin–orbit shift, lined up by the atoms' potentials in each slab's middle, and followed to the interface along any field there. The spin–orbit shifts of PbS are HSE06's own, on that build. They're how far the whole zone's edges move, against the mean potential, when the coupling is turned on.", "check_against_measurements": {"summary": "The valence offsets were compared with published measurements on 103 pairs, whatever face was measured, and the conduction offsets on 40, many of them derived from measured gaps. They were 0.91 and 0.93 eV off (root mean square). Half of the valence offsets were within 0.38 eV, but 19 missed by over 1 eV, and the worst by 3.9 eV. Sorted afterwards, those with a face that is said to be made neutral by a partly filled plane, or with a warning of a field, did no better than predicting no change, and those with a gap of over 6 eV were about 1.2 eV off. The work and the dipole are unchecked. About a fifth of the library was added after this comparison: most of its magnets, ordered alloys and semimetals, every crystal of over 24 atoms, and those with Pr, Nd or a noble gas.", "properties": {"valence offset": {"bar": "missed, with a mean error in a change of 0.92 eV, against a bar of 0.35 and 1.76 for predicting no change", "least_change_taken_as_resolved": "0.95 eV"}, "conduction offset": {"bar": "missed, with a mean error in a change of 0.70 eV, against a bar of 0.35 and 1.42 for predicting no change", "least_change_taken_as_resolved": "0.95 eV"}}}, "known_limit": "Our DFT code often warns that a k-mesh, which is shifted off Γ, lacks the crystal's symmetry. For 107 bulk crystals with that warning, the HSE06 gaps were within 0.1 eV of VASP's. Its effect on the slabs is untested.", "warnings": ["Nothing tests how far the two crystals would react in time, or whether this interface could be grown. Other faces, endings or oxygen contents can give very different values."], "caution": "Some of these results are doubtful; see the notes after them.", "substrate": {"formula": "AlP", "space_group": "F-43m", "lattice_lengths_A": [5.464, 5.464, 5.464], "face": "(110)", "cells_in_the_ending": 1, "outer_planes_before_relaxing": "AlP, AlP at 1.9 Å", "on_the_relaxed_bare_face": "each element's outermost atom lies at a depth of 0.0 Å for P and 0.6 Å for Al", "hse06_gap_eV": 2.27, "r2scan_rvv10_gap_without_spin_orbit_coupling_eV": 1.86, "spin_orbit_coupling_included": false, "bare_ionisation_energy_eV": 6.29, "bare_electron_affinity_eV": 4.03}, "film": {"formula": "PbS", "space_group": "Fm-3m", "lattice_lengths_A": [5.944, 5.944, 5.944], "face": "(100)", "cells_in_the_ending": 1, "outer_planes_before_relaxing": "PbS, PbS at 3.0 Å", "on_the_relaxed_bare_face": "each element's outermost atom lies at a depth of 0.0 Å for Pb and 0.1 Å for S", "note": "The lattice lengths are the unstrained crystal's, and the bare levels the strained film's.", "hse06_gap_eV": 0.3, "r2scan_rvv10_gap_without_spin_orbit_coupling_eV": 0.59, "spin_orbit_coupling_included": true, "bare_ionisation_energy_eV": 4.39, "bare_electron_affinity_eV": 4.09}, "fit": "6 cells of PbS(100) on 5 of AlP(110), with [01-3] along [1-11], in 105.5 Å² and 196 atoms; the film is strained by +2.8% and −3.1% in the plane and +0.3% along its normal", "values": {"valence_offset_eV": 1.01, "conduction_offset_eV": -0.96, "work_of_separation_J_per_m2": 0.72, "shortest_distance_across_A": 2.25, "interface_dipole_eV": -0.9, "alignment": "straddling (type I), with the lower conduction edge in PbS and the higher valence edge in PbS"}, "standard_errors": {}, "definitions": {"valence_offset_eV": "The film's valence edge less the substrate's.", "conduction_offset_eV": "The film's conduction edge less the substrate's.", "work_of_separation_J_per_m2": "The energy to part the interface into two relaxed slabs, with the film still strained.", "shortest_distance_across_A": "The shortest distance between an atom of the substrate and one of the film.", "interface_dipole_eV": "How far joining raises the film's levels against the substrate's, from where a common vacuum level puts them."}, "search": ["the learned potential PET-MAD, with D3's dispersion, relaxed 32 placings, and has a work of separation of 0.69 J/m² for this one", "AlP ends, before relaxing and in one cell of its face, in AlP, AlP at 1.9 Å", "PbS ends, before relaxing and in one cell of its face, in PbS, PbS at 3.0 Å"], "other_endings": [], "bonding": "shortest distance across 2.25 Å (S–Al, the film's atom first); contacts within 1.17 times their covalent radii and 0.7 Å of both atoms' shortest: S–Al 3.8 per nm² at 2.25–2.29 Å, Pb–P 4.7 per nm² at 2.72–2.95 Å", "structure": {"cell_A": [[-7.727, 5.464, 0.0], [-3.863, -10.927, 0.0], [0.0, 0.0, 56.0]], "symbols": "Al P Al P Al P Al P Al P Al P Al P Al P Al P Al P Al P Al P Al P Al P Al P Al P Al P Al P Al P Al P Al P Al P Al P Al P Al P Al P Al P Al P Al P Al P Al P Al P Al P Al P Al P Al P Al P Al P Al P Al P Al P Al P Al P Al P Al P Al P Al P Al P Al P Al P Pb S Pb S Pb S Pb S Pb S Pb S Pb S Pb S Pb S Pb S Pb S Pb S Pb S Pb S Pb S Pb S Pb S Pb S Pb S Pb S Pb S Pb S Pb S Pb S Pb S Pb S Pb S Pb S Pb S Pb S Pb S Pb S Pb S Pb S Pb S Pb S Pb S Pb S Pb S Pb S Pb S Pb S Pb S Pb S Pb S Pb S Pb S Pb S", "substrate_atoms": 100, "positions_from_the_learned_potential_A": [[-5.8, -3.14, 7.81], [-7.73, -4.24, 7.2], [-7.73, -5.46, 9.22], [-5.8, -1.36, 9.32], [-5.79, -2.75, 11.26], [-7.73, -4.12, 11.22], [-7.73, -5.46, 13.16], [-5.8, -1.37, 13.16], [-5.8, -2.73, 15.1], [-7.73, -4.1, 15.1], [-7.73, -5.46, 17.03], [-5.8, -1.37, 17.03], [-5.8, -2.73, 18.96], [-7.73, -4.1, 18.96], [-7.72, -5.46, 20.88], [-5.8, -1.38, 20.9], [-5.77, -2.72, 22.85], [-7.72, -4.06, 22.8], [-7.77, -5.45, 24.67], [-5.75, -1.39, 24.8], [-5.8, 2.33, 7.81], [-7.73, 1.22, 7.2], [-7.73, 0.0, 9.22], [-5.8, 4.1, 9.32], [-5.79, 2.72, 11.26], [-7.73, 1.34, 11.22], [-7.73, 0.0, 13.16], [-9.66, -6.83, 13.16], [-5.8, 2.73, 15.1], [-7.73, 1.37, 15.1], [-7.73, 0.0, 17.03], [-9.66, -6.83, 17.03], [-5.8, 2.73, 18.96], [-7.73, 1.37, 18.96], [-7.72, -0.01, 20.87], [-9.65, -6.83, 20.89], [-5.79, 2.68, 22.79], [-7.72, 1.34, 22.81], [-7.7, -0.04, 24.72], [-5.8, 4.04, 24.74], [-1.94, -3.14, 7.81], [-3.87, -4.24, 7.2], [-3.86, -5.46, 9.22], [-1.93, -1.36, 9.32], [-1.93, -2.75, 11.26], [-3.86, -4.12, 11.22], [-3.86, -5.46, 13.16], [-1.93, -1.37, 13.16], [-1.93, -2.73, 15.1], [-3.86, -4.1, 15.1], [-3.86, -5.46, 17.03], [-1.93, -1.37, 17.03], [-1.93, -2.73, 18.96], [-3.86, -4.1, 18.96], [-3.87, -5.46, 20.89], [-1.93, -1.38, 20.91], [-1.92, -2.76, 22.86], [-3.86, -4.09, 22.84], [-3.91, -5.59, 24.66], [-1.95, -1.42, 24.82], [-5.8, -8.6, 7.81], [-3.87, 1.22, 7.2], [-3.86, 0.0, 9.22], [-5.8, -6.83, 9.32], [-5.79, -8.21, 11.26], [-3.86, 1.34, 11.22], [-3.86, 0.0, 13.16], [-5.8, -6.83, 13.16], [-5.8, -8.2, 15.1], [-3.86, 1.37, 15.1], [-3.86, 0.0, 17.03], [-5.8, -6.83, 17.03], [-5.8, -8.2, 18.96], [-3.86, 1.37, 18.96], [-3.87, -0.03, 20.87], [-5.8, -6.83, 20.88], [-5.86, -8.24, 22.78], [-3.89, 1.32, 22.79], [-3.83, -0.01, 24.73], [-5.87, -6.86, 24.63], [-9.66, -3.14, 7.81], [-3.87, -9.7, 7.2], [-3.86, -10.92, 9.22], [-9.66, -1.36, 9.32], [-9.66, -2.75, 11.26], [-3.86, -9.59, 11.22], [0.0, 0.0, 13.16], [-9.66, -1.37, 13.16], [-9.66, -2.73, 15.1], [-3.86, -9.56, 15.1], [0.0, 0.0, 17.03], [-9.66, -1.37, 17.03], [-9.66, -2.73, 18.96], [-3.86, -9.56, 18.96], [-7.72, 5.45, 20.85], [-9.66, -1.36, 20.88], [-9.62, -2.7, 22.83], [-3.85, -9.5, 22.75], [-7.76, 5.12, 24.19], [-9.65, -1.39, 24.78], [-4.49, -7.87, 48.8], [-9.3, -3.32, 48.75], [-9.31, -3.31, 45.97], [-4.48, -7.87, 46.02], [-4.48, -7.87, 42.87], [-9.31, -3.31, 42.87], [-9.31, -3.31, 39.89], [-4.48, -7.87, 39.89], [-4.48, -7.87, 36.9], [-9.31, -3.31, 36.9], [-9.31, -3.31, 33.92], [-4.48, -7.87, 33.92], [-4.27, -7.96, 30.82], [-9.34, -3.31, 31.09], [-9.27, -2.33, 27.33], [-3.9, -8.69, 27.97], [-2.56, -2.41, 48.8], [-7.37, 2.15, 48.75], [-7.38, 2.15, 45.97], [-2.55, -2.4, 46.02], [-2.55, -2.4, 42.87], [-7.38, 2.15, 42.87], [-7.38, 2.15, 39.89], [-2.55, -2.4, 39.89], [-2.55, -2.4, 36.9], [-7.38, 2.15, 36.9], [-7.38, 2.15, 33.92], [-2.55, -2.4, 33.92], [-2.51, -2.31, 31.12], [-7.48, 2.17, 31.0], [-5.76, 2.83, 27.23], [-3.17, -2.11, 28.39], [-4.49, 1.24, 48.8], [-1.57, 0.33, 48.75], [-1.58, 0.33, 45.97], [-4.48, 1.24, 46.02], [-4.48, 1.24, 42.87], [-1.59, 0.33, 42.87], [-1.59, 0.33, 39.89], [-4.48, 1.24, 39.89], [-4.48, 1.24, 36.9], [-1.59, 0.33, 36.9], [-1.59, 0.33, 33.92], [-4.48, 1.24, 33.92], [-4.39, 1.23, 31.05], [-1.7, 0.39, 31.04], [-1.39, -0.44, 27.47], [-3.61, 1.13, 26.71], [-10.28, -6.05, 48.8], [-7.37, -6.96, 48.75], [-7.38, -6.96, 45.97], [-10.27, -6.04, 46.02], [-10.28, -6.04, 42.87], [-7.38, -6.95, 42.87], [-7.38, -6.95, 39.89], [-10.28, -6.04, 39.89], [-10.28, -6.04, 36.9], [-7.38, -6.95, 36.9], [-7.38, -6.95, 33.92], [-10.28, -6.04, 33.92], [-10.17, -6.08, 31.05], [-7.53, -6.95, 31.05], [-6.01, -7.16, 27.32], [-7.9, -4.56, 26.74], [-6.42, -4.23, 48.8], [-3.5, -5.14, 48.75], [-3.51, -5.14, 45.97], [-6.41, -4.22, 46.02], [-6.42, -4.22, 42.87], [-3.52, -5.13, 42.87], [-3.52, -5.13, 39.89], [-6.42, -4.22, 39.89], [-6.42, -4.22, 36.9], [-3.52, -5.13, 36.9], [-3.52, -5.13, 33.92], [-6.42, -4.22, 33.92], [-6.34, -4.27, 31.07], [-3.65, -5.1, 31.02], [-2.13, -4.54, 28.38], [-4.26, -4.85, 26.78], [-8.35, -0.59, 48.8], [-5.44, -1.49, 48.75], [-5.45, -1.49, 45.97], [-8.34, -0.58, 46.02], [-8.35, -0.58, 42.87], [-5.45, -1.49, 42.87], [-5.45, -1.49, 39.89], [-8.35, -0.58, 39.89], [-8.35, -0.58, 36.9], [-5.45, -1.49, 36.9], [-5.45, -1.49, 33.92], [-8.35, -0.58, 33.92], [-8.2, -0.61, 31.13], [-5.59, -1.49, 31.12], [-5.76, -2.61, 27.28], [-7.68, 1.15, 26.65]], "relaxed_positions_A": [[-5.8, -3.14, 7.81], [-7.73, -4.24, 7.2], [-7.73, -5.46, 9.22], [-5.8, -1.36, 9.32], [-5.79, -2.75, 11.26], [-7.73, -4.12, 11.22], [-7.73, -5.46, 13.16], [-5.8, -1.37, 13.16], [-5.8, -2.73, 15.1], [-7.73, -4.1, 15.1], [-7.73, -5.46, 17.03], [-5.8, -1.37, 17.03], [-5.8, -2.73, 18.96], [-7.73, -4.1, 18.96], [-7.72, -5.46, 20.9], [-5.8, -1.39, 20.9], [-5.77, -2.72, 22.87], [-7.72, -4.06, 22.82], [-7.77, -5.44, 24.72], [-5.75, -1.38, 24.81], [-5.8, 2.33, 7.81], [-7.73, 1.22, 7.2], [-7.73, 0.0, 9.22], [-5.8, 4.1, 9.32], [-5.79, 2.72, 11.26], [-7.73, 1.34, 11.22], [-7.73, 0.0, 13.16], [-9.66, -6.83, 13.16], [-5.8, 2.73, 15.1], [-7.73, 1.37, 15.1], [-7.73, 0.0, 17.03], [-9.66, -6.83, 17.03], [-5.8, 2.73, 18.96], [-7.73, 1.37, 18.96], [-7.73, -0.01, 20.89], [-9.65, -6.83, 20.9], [-5.79, 2.69, 22.81], [-7.72, 1.35, 22.83], [-7.69, -0.02, 24.75], [-5.79, 4.04, 24.76], [-1.94, -3.14, 7.81], [-3.87, -4.24, 7.2], [-3.86, -5.46, 9.22], [-1.93, -1.36, 9.32], [-1.93, -2.75, 11.26], [-3.86, -4.12, 11.22], [-3.86, -5.46, 13.16], [-1.93, -1.37, 13.16], [-1.93, -2.73, 15.1], [-3.86, -4.1, 15.1], [-3.86, -5.46, 17.03], [-1.93, -1.37, 17.03], [-1.93, -2.73, 18.96], [-3.86, -4.1, 18.96], [-3.86, -5.45, 20.91], [-1.93, -1.38, 20.92], [-1.92, -2.75, 22.88], [-3.86, -4.1, 22.86], [-3.92, -5.58, 24.71], [-1.93, -1.44, 24.86], [-5.8, -8.6, 7.81], [-3.87, 1.22, 7.2], [-3.86, 0.0, 9.22], [-5.8, -6.83, 9.32], [-5.79, -8.21, 11.26], [-3.86, 1.34, 11.22], [-3.86, 0.0, 13.16], [-5.8, -6.83, 13.16], [-5.8, -8.2, 15.1], [-3.86, 1.37, 15.1], [-3.86, 0.0, 17.03], [-5.8, -6.83, 17.03], [-5.8, -8.2, 18.96], [-3.86, 1.37, 18.96], [-3.87, -0.03, 20.88], [-5.8, -6.83, 20.89], [-5.86, -8.23, 22.8], [-3.89, 1.31, 22.83], [-3.81, -0.02, 24.78], [-5.87, -6.86, 24.67], [-9.66, -3.14, 7.81], [-3.87, -9.7, 7.2], [-3.86, -10.92, 9.22], [-9.66, -1.36, 9.32], [-9.66, -2.75, 11.26], [-3.86, -9.59, 11.22], [0.0, 0.0, 13.16], [-9.66, -1.37, 13.16], [-9.66, -2.73, 15.1], [-3.86, -9.56, 15.1], [0.0, 0.0, 17.03], [-9.66, -1.37, 17.03], [-9.66, -2.73, 18.96], [-3.86, -9.56, 18.96], [-7.72, 5.45, 20.86], [-9.67, -1.36, 20.89], [-9.62, -2.69, 22.85], [-3.85, -9.5, 22.78], [-7.76, 5.13, 24.26], [-9.65, -1.37, 24.79], [-4.5, -7.86, 48.75], [-9.31, -3.31, 48.7], [-9.32, -3.3, 45.92], [-4.49, -7.86, 45.97], [-4.5, -7.86, 42.82], [-9.33, -3.3, 42.82], [-9.33, -3.3, 39.84], [-4.5, -7.86, 39.84], [-4.5, -7.86, 36.86], [-9.33, -3.3, 36.86], [-9.33, -3.3, 33.88], [-4.5, -7.86, 33.88], [-4.3, -7.95, 30.81], [-9.34, -3.29, 31.03], [-9.27, -2.32, 27.35], [-3.91, -8.7, 27.97], [-2.57, -2.4, 48.75], [-7.38, 2.16, 48.7], [-7.39, 2.16, 45.92], [-2.56, -2.39, 45.97], [-2.57, -2.39, 42.82], [-7.4, 2.16, 42.82], [-7.4, 2.16, 39.84], [-2.57, -2.39, 39.84], [-2.57, -2.39, 36.86], [-7.4, 2.16, 36.86], [-7.4, 2.16, 33.88], [-2.57, -2.39, 33.88], [-2.52, -2.3, 31.08], [-7.47, 2.19, 30.92], [-5.75, 2.83, 27.26], [-3.18, -2.09, 28.37], [-4.5, 1.25, 48.75], [-1.59, 0.34, 48.7], [-1.6, 0.34, 45.92], [-4.49, 1.25, 45.97], [-4.5, 1.25, 42.82], [-1.6, 0.34, 42.82], [-1.6, 0.34, 39.84], [-4.5, 1.25, 39.84], [-4.5, 1.25, 36.86], [-1.6, 0.34, 36.86], [-1.6, 0.34, 33.88], [-4.5, 1.25, 33.88], [-4.42, 1.24, 30.99], [-1.7, 0.38, 30.95], [-1.33, -0.42, 27.56], [-3.59, 1.12, 26.76], [-10.3, -6.04, 48.75], [-7.38, -6.95, 48.7], [-7.39, -6.95, 45.92], [-10.29, -6.04, 45.97], [-10.29, -6.03, 42.82], [-7.4, -6.95, 42.82], [-7.4, -6.95, 39.84], [-10.29, -6.03, 39.84], [-10.29, -6.03, 36.86], [-7.4, -6.95, 36.86], [-7.4, -6.95, 33.88], [-10.29, -6.03, 33.88], [-10.17, -6.06, 31.0], [-7.51, -6.94, 31.0], [-6.02, -7.15, 27.37], [-7.89, -4.56, 26.79], [-6.44, -4.22, 48.75], [-3.52, -5.13, 48.7], [-3.53, -5.13, 45.92], [-6.42, -4.21, 45.97], [-6.43, -4.21, 42.82], [-3.53, -5.12, 42.82], [-3.53, -5.12, 39.84], [-6.43, -4.21, 39.84], [-6.43, -4.21, 36.86], [-3.53, -5.12, 36.86], [-3.53, -5.12, 33.88], [-6.43, -4.21, 33.88], [-6.36, -4.27, 31.0], [-3.67, -5.1, 30.97], [-2.16, -4.53, 28.41], [-4.31, -4.85, 26.83], [-8.37, -0.58, 48.75], [-5.45, -1.48, 48.7], [-5.46, -1.48, 45.92], [-8.35, -0.57, 45.97], [-8.36, -0.57, 42.82], [-5.46, -1.48, 42.82], [-5.46, -1.48, 39.84], [-8.36, -0.57, 39.84], [-8.36, -0.57, 36.86], [-5.46, -1.48, 36.86], [-5.46, -1.48, 33.88], [-8.36, -0.57, 33.88], [-8.19, -0.61, 31.07], [-5.57, -1.47, 31.06], [-5.78, -2.55, 27.32], [-7.63, 1.09, 26.72]], "largest_force_eV_per_A": 0.033}, "notes_on_the_results": {"warnings": ["Spin–orbit coupling may close or invert PbS's gap, so its edges may be out by a few tenths of an eV.", "The joined cell has rearranged, moving an atom of S in PbS by 3.0 Å, and another search could end elsewhere.", "The crystals have begun to react or mix, and the values include that. These atoms have lost at least half of their shortest bonds to their own crystal, and are bonded to the other: 2 Pb of PbS (from S to P) and 1 S of PbS (from Pb to Al).", "The comparison with measurements had no search of the whole zone, and took every spin–orbit shift from r²SCAN, so it doesn't test how the edges of PbS are found here."]}, "run_times": ["structure search with the learned potential PET-MAD and D3 (196 atoms): 406 s on 16 vCPUs (AMD EPYC).", "r²SCAN+rVV10 potentials and edges of a bulk crystal in our DFT code, 2 runs (2 atoms): 5 to 12 s each on 16 vCPUs (AMD EPYC).", "HSE06 band edges of a bulk crystal in our DFT code, 2 runs (2 atoms): 4 to 8 s each on 16 vCPUs (AMD EPYC).", "r²SCAN+rVV10 relaxation of a slab in our DFT code, 3 runs (96 to 196 atoms): 26 to 281 s each on 16 vCPUs (AMD EPYC).", "r²SCAN+rVV10 single point of a slab in our DFT code, 3 runs (96 to 196 atoms): 67 to 225 s each on 16 vCPUs (AMD EPYC).", "HSE06 band edges of AlP, at listed points and over the zone, in our DFT code (2 atoms): 7 s on 16 vCPUs (Intel Xeon).", "HSE06 band edges of PbS, at listed points and over the zone, in our DFT code (2 atoms): 9 s on 16 vCPUs (AMD EPYC).", "HSE06 band edges of PbS over the zone, without and with spin–orbit coupling, each started from r²SCAN, in our DFT code (2 atoms): 54 s on 16 vCPUs (Intel Xeon)."]}